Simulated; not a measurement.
{"material": "Fm-3m PtIn₂(111) on C2/m Gd₃BiO₃(100)", "family": "metals on semiconductors and insulators", "design": {"substrate": "Gd3BiO3", "film": "PtIn2", "fit": 1}, "method": "One abrupt interface between two stoichiometric slabs in vacuum, at 0 K, with the film strained to the substrate. Indices are on the axes of each space group's standard setting. Each crystal was relaxed beforehand in r²SCAN+rVV10 in VASP. The learned potential PET-MAD ranked its faces and endings, and with D3 chose the arrangement, and but for magnetic metals and some other magnets set the film's thinning and inner displacements and each slab's far face, which DFT holds as they are. r²SCAN+rVV10 in our DFT code (PAW, 480 eV, dipole correction) relaxed up to 6 Å on each side of the interface, and the same atoms of each slab alone, for up to three pairs of endings. The values are those of the pair with the highest work of separation less the cost of its two cuts, which is the potential's less what the bare slabs gain in DFT. Band edges are those of the unstrained bulk crystals in HSE06, plus any spin–orbit shift from r²SCAN in VASP, lined up by the atoms' potentials in each slab's middle, and followed to the interface along any field there.", "check_against_measurements": {"summary": "The barriers were compared with published measurements on 249 pairs, whatever face was measured and with a pair's two barriers related by its measured gap, and were 0.45 eV off for electrons and 0.53 for holes (root mean square), with the largest misses on wide gaps. Their differences between two substrates under one metal beat predicting none, though for electrons only narrowly without the gaps of over 5 eV, but those between two metals on one substrate didn't: they were 0.44 eV off against 0.38, though 70% of those measured at 0.2 eV or more had the right sign. The works were compared with those of 62 pairs, mostly from liquid drops on ceramics or glass and then raised by 28% (the median by which the solid metals' calculated surface energies exceed their liquids' measured surface tensions), and were 0.76 J/m² too high on average, most of all on nitrides, SiC and diamond, and their differences were worse than predicting none (1.04 against 0.54 J/m²). The dipole is unchecked. Where two metals' barriers were calculated to differ by 0.65 eV or more, the measured difference was typically a third of that, so a ranking of metals is the calculation's, and may not hold in real contacts. The 25 electron barriers that were calculated at 0.6 eV or less, with 1.5 eV or more for holes, were 0.5 eV too low on average. About a fifth of the library was added after this comparison: most of its magnets, ordered alloys and semimetals, every crystal of over 24 atoms, and those with Pr, Nd or a noble gas. Eleven electron barriers with those metals, seven of them Cr's, were then 0.77 eV off, or 0.43 without Cr on BN, which was 2.2 eV too low. Three more were stopped unfinished.", "properties": {"electron barrier": {"bar": "missed, with an error in a change of substrate of 0.63 eV, against a bar of 0.40 and 1.31 for predicting no change", "least_change_taken_as_resolved": "0.65 eV"}, "hole barrier": {"bar": "missed, with an error in a change of substrate of 0.80 eV, against a bar of 0.40 and 1.71 for predicting no change", "least_change_taken_as_resolved": "0.8 eV"}}, "failed": {"a barrier's change between two metals on one substrate": "an error of 0.44 eV, against a bar of 0.40 and 0.38 for predicting no change", "work of separation": "an error in a change of 1.04 J/m², against a bar of 0.45 and 0.54 for predicting no change"}}, "known_limit": "Against measurements of liquid metals on crystals with a gap, this method's works of separation did worse than predicting no change. They are those of ideal, clean faces, and can be many times the measured ones, above all on diamond, SiC and nitrides. Where our DFT code holds a lanthanide's 4f shell in the core, it uses pslibrary's PAW files with an added f projector. That projector was set by agreement with VASP, so a repeat in VASP isn't wholly independent.", "warnings": ["Spin–orbit coupling may close or invert Gd₃BiO₃'s gap, which these edges don't allow for, so they may be out by a few tenths of an eV.", "The 4f electrons of Gd are held in the core, as for a trivalent atom, by pslibrary's PAW files with an added f projector that was set by agreement with VASP.", "Nothing tests how far the two crystals would react in time, or whether this interface could be grown. Other faces, endings or oxygen contents can give very different values."], "caution": "Some of these results are doubtful; see the notes after them.", "substrate": {"formula": "Gd3BiO3", "space_group": "C2/m", "lattice_lengths_A": [13.196, 3.935, 11.794], "face": "(100)", "cells_in_the_ending": 1, "outer_planes_before_relaxing": "O, Gd₂Bi at 0.7 Å, GdO at 1.1 Å, O at 1.5 Å", "on_the_relaxed_bare_face": "each element's outermost atom lies at a depth of 0.0 Å for O, 0.4 Å for Bi and 0.7 Å for Gd", "hse06_gap_eV": 0.62, "r2scan_rvv10_gap_without_spin_orbit_coupling_eV": 0.48, "spin_orbit_coupling_included": true, "bare_ionisation_energy_eV": 2.57, "bare_electron_affinity_eV": 1.94}, "film": {"formula": "PtIn2", "space_group": "Fm-3m", "lattice_lengths_A": [6.387, 6.387, 6.387], "face": "(111)", "cells_in_the_ending": 1, "outer_planes_before_relaxing": "In, Pt at 0.9 Å, In at 1.8 Å", "on_the_relaxed_bare_face": "each element's outermost atom lies at a depth of 0.0 Å for In and 0.7 Å for Pt", "note": "The lattice lengths are the unstrained crystal's, and the bare levels the strained film's.", "bare_work_function_eV": 4.16}, "fit": "5 cells of PtIn₂(111) on 2 of Gd₃BiO₃(100), with [1-21] along [010], in 92.8 Å² and 172 atoms; the film is strained by +4.5% and +0.6% in the plane and −2.6% along its normal", "values": {"electron_barrier_eV": 0.91, "hole_barrier_eV": -0.29, "work_of_separation_J_per_m2": 1.12, "shortest_distance_across_A": 2.27, "interface_dipole_eV": 1.31}, "standard_errors": {"electron_barrier_eV": 0.29, "hole_barrier_eV": 0.29, "interface_dipole_eV": 0.29}, "definitions": {"electron_barrier_eV": "The substrate's conduction edge less the Fermi level.", "hole_barrier_eV": "The Fermi level less the substrate's valence edge.", "work_of_separation_J_per_m2": "The energy to part the interface into two relaxed slabs, with the film still strained.", "shortest_distance_across_A": "The shortest distance between an atom of the substrate and one of the film.", "interface_dipole_eV": "How far joining raises the film's levels against the substrate's, from where a common vacuum level puts them.", "standard_errors": "Rough allowances for tied endings, a field in a slab, charge in r²SCAN's bands or a semimetal's gap on the k-mesh. They aren't statistical, and leave out the method's own error."}, "search": ["the learned potential PET-MAD, with D3's dispersion, relaxed 32 placings, and has a work of separation of 1.08 J/m² for this one", "Gd₃BiO₃ ends, before relaxing and in one cell of its face, in O, Gd₂Bi at 0.7 Å, GdO at 1.1 Å, O at 1.5 Å", "PtIn₂ ends, before relaxing and in one cell of its face, in In, Pt at 0.9 Å, In at 1.8 Å", "the potential has no spin, and was given Y in place of Gd"], "other_endings": [], "bonding": "shortest distance across 2.27 Å (In–O, the film's atom first); contacts within 1.17 times their covalent radii and 0.7 Å of both atoms' shortest: In–O 1.1 per nm² at 2.27 Å, In–Bi 2.2 per nm² at 2.90–2.95 Å, Pt–Bi 2.2 per nm² at 3.14–3.17 Å, In–Gd 5.4 per nm² at 3.14–3.57 Å, Pt–Gd 4.3 per nm² at 3.53–3.63 Å", "structure": {"cell_A": [[-7.869, 0.0, 0.0], [-3.935, -11.794, 0.0], [0.0, 0.0, 50.4]], "symbols": "O Bi Gd Gd Gd O O O O Gd Gd Gd Bi O O Bi Gd Gd Gd O O O O Gd Gd Gd Bi O O Bi Gd Gd Gd O O O O Gd Gd Gd Bi O O Bi Gd Gd Gd O O O O Gd Gd Gd Bi O O Bi Gd Gd Gd O O O O Gd Gd Gd Bi O O Bi Gd Gd Gd O O O O Gd Gd Gd Bi O O Bi Gd Gd Gd O O O O Gd Gd Gd Bi O O Bi Gd Gd Gd O O O O Gd Gd Gd Bi O In Pt In In Pt In In Pt In In Pt In In Pt In In Pt In In Pt In In Pt In In Pt In In Pt In In Pt In In Pt In In Pt In In Pt In In Pt In In Pt In In Pt In In Pt In In Pt In In Pt In", "substrate_atoms": 112, "positions_from_the_learned_potential_A": [[-3.94, -8.83, 7.5], [-5.9, -3.73, 7.72], [-7.87, -6.65, 8.13], [-7.87, -1.17, 8.18], [-5.9, -9.48, 8.31], [-5.9, -0.04, 8.46], [-5.9, -7.32, 8.83], [-3.94, -5.97, 10.23], [-7.87, -1.45, 10.38], [-7.87, -3.8, 10.53], [-5.91, -0.3, 10.87], [-5.9, -6.72, 11.02], [-7.87, -9.6, 11.0], [-5.9, -4.24, 11.6], [-5.9, -0.42, 13.07], [-3.93, -6.85, 13.73], [-5.9, -9.69, 13.74], [-5.9, -4.28, 13.83], [-7.87, -0.87, 14.11], [-3.93, -3.19, 14.2], [-7.87, -10.49, 14.53], [-5.9, -9.11, 15.94], [-5.9, -4.61, 16.27], [-5.9, -6.93, 16.36], [-3.93, -3.52, 16.63], [-3.93, -9.9, 16.73], [-5.9, -0.95, 16.74], [-7.87, -7.38, 17.4], [-3.93, -3.58, 18.86], [-5.9, -10.01, 19.52], [-7.87, -1.05, 19.54], [-7.87, -7.44, 19.63], [-5.9, -4.03, 19.9], [-5.9, -6.35, 19.99], [-5.9, -1.85, 20.32], [-3.93, -0.47, 21.73], [-7.87, -7.77, 22.06], [-7.87, -10.08, 22.15], [-5.9, -6.67, 22.43], [-5.9, -1.27, 22.52], [-7.87, -4.11, 22.53], [-5.9, -10.54, 23.19], [-5.89, -6.74, 24.67], [-3.92, -1.39, 25.2], [-5.89, -4.28, 25.3], [-5.92, -10.63, 25.44], [-7.85, -7.2, 25.71], [-3.96, -9.49, 25.89], [-7.85, -5.05, 26.14], [-5.9, -3.66, 27.41], [-5.92, -10.97, 27.74], [-5.79, -1.44, 27.82], [-3.96, -9.97, 28.24], [-3.97, -4.3, 28.23], [-5.78, -7.38, 28.35], [-7.7, -2.05, 28.76], [-7.87, -8.83, 7.5], [-1.97, -3.73, 7.72], [-3.94, -6.65, 8.13], [-3.94, -1.17, 8.18], [-9.84, -9.48, 8.31], [-1.97, -0.04, 8.46], [-9.84, -7.32, 8.83], [-7.87, -5.97, 10.23], [-3.94, -1.45, 10.38], [-3.94, -3.8, 10.53], [-1.97, -0.3, 10.87], [-9.84, -6.72, 11.02], [-3.93, -9.6, 11.0], [-1.97, -4.24, 11.6], [-1.97, -0.42, 13.07], [-7.87, -6.85, 13.73], [-9.84, -9.69, 13.74], [-1.97, -4.28, 13.83], [-3.93, -0.87, 14.11], [-7.87, -3.19, 14.2], [-3.93, -10.49, 14.53], [-9.84, -9.11, 15.94], [-1.97, -4.61, 16.27], [-9.84, -6.93, 16.36], [-7.87, -3.52, 16.63], [-7.87, -9.9, 16.73], [-1.97, -0.95, 16.74], [-3.93, -7.38, 17.4], [-7.87, -3.58, 18.86], [-9.84, -10.01, 19.52], [-3.93, -1.05, 19.54], [-3.93, -7.44, 19.63], [-1.97, -4.03, 19.9], [-9.84, -6.35, 19.99], [-1.97, -1.85, 20.32], [-7.87, -0.47, 21.73], [-3.93, -7.77, 22.06], [-3.93, -10.08, 22.15], [-9.84, -6.67, 22.43], [-1.97, -1.27, 22.52], [-3.93, -4.11, 22.53], [-9.84, -10.54, 23.19], [-9.82, -6.8, 24.66], [-7.89, -1.39, 25.25], [-1.93, -4.21, 25.4], [-9.85, -10.58, 25.4], [-3.91, -7.19, 25.7], [-7.88, -9.49, 25.87], [-3.9, -5.03, 26.08], [-1.9, -3.64, 27.58], [-9.85, -10.91, 27.63], [-1.93, -1.47, 28.21], [-7.96, -9.88, 28.23], [-7.8, -4.3, 28.31], [-9.81, -7.17, 28.4], [-3.93, -2.12, 28.59], [-7.93, -8.63, 42.9], [-5.29, -8.64, 42.15], [-6.59, -10.99, 41.33], [-5.33, -8.63, 39.42], [-6.62, -10.99, 38.59], [-7.92, -8.63, 37.74], [-6.65, -10.99, 35.85], [-7.93, -8.64, 34.99], [-5.3, -8.64, 34.06], [-7.94, -8.63, 32.25], [-5.34, -8.68, 31.2], [-6.65, -11.05, 30.87], [-3.99, -10.99, 42.9], [-9.23, -11.0, 42.15], [-6.59, -1.56, 41.33], [-9.26, -10.99, 39.42], [-6.62, -1.55, 38.59], [-3.98, -10.99, 37.74], [-6.65, -1.56, 35.85], [-3.99, -10.96, 35.01], [-9.24, -10.96, 34.07], [-4.02, -10.98, 32.29], [-9.33, -11.03, 31.17], [-6.81, -1.6, 30.84], [-7.93, -3.92, 42.9], [-5.29, -3.92, 42.15], [-6.59, -6.28, 41.33], [-5.33, -3.91, 39.42], [-6.62, -6.27, 38.59], [-7.92, -3.91, 37.74], [-6.65, -6.27, 35.85], [-7.93, -3.94, 35.05], [-5.28, -3.93, 34.18], [-7.93, -3.88, 32.38], [-5.36, -3.92, 31.41], [-6.62, -6.24, 30.88], [-3.99, -1.56, 42.9], [-1.36, -1.56, 42.15], [-2.66, -3.92, 41.33], [-1.39, -1.55, 39.42], [-2.69, -3.91, 38.59], [-3.98, -1.56, 37.74], [-2.71, -3.91, 35.85], [-4.03, -1.54, 35.03], [-1.37, -1.55, 34.29], [-4.2, -1.51, 32.31], [-1.52, -1.51, 31.61], [-2.71, -3.85, 31.13], [-3.99, -6.28, 42.9], [-9.23, -6.28, 42.15], [-10.53, -8.63, 41.33], [-9.26, -6.27, 39.42], [-10.56, -8.63, 38.59], [-3.98, -6.27, 37.74], [-10.58, -8.63, 35.85], [-4.0, -6.29, 35.01], [-9.23, -6.28, 34.11], [-4.04, -6.33, 32.28], [-9.26, -6.19, 31.32], [-10.51, -8.61, 30.86]], "relaxed_positions_A": [[-3.94, -8.83, 7.5], [-5.9, -3.73, 7.72], [-7.87, -6.65, 8.13], [-7.87, -1.17, 8.18], [-5.9, -9.48, 8.31], [-5.9, -0.04, 8.46], [-5.9, -7.32, 8.83], [-3.94, -5.97, 10.23], [-7.87, -1.45, 10.38], [-7.87, -3.8, 10.53], [-5.91, -0.3, 10.87], [-5.9, -6.72, 11.02], [-7.87, -9.6, 11.0], [-5.9, -4.24, 11.6], [-5.9, -0.42, 13.07], [-3.93, -6.85, 13.73], [-5.9, -9.69, 13.74], [-5.9, -4.28, 13.83], [-7.87, -0.87, 14.11], [-3.93, -3.19, 14.2], [-7.87, -10.49, 14.53], [-5.9, -9.11, 15.94], [-5.9, -4.61, 16.27], [-5.9, -6.93, 16.36], [-3.93, -3.52, 16.63], [-3.93, -9.9, 16.73], [-5.9, -0.95, 16.74], [-7.87, -7.38, 17.4], [-3.93, -3.58, 18.86], [-5.9, -10.01, 19.52], [-7.87, -1.05, 19.54], [-7.87, -7.44, 19.63], [-5.9, -4.03, 19.9], [-5.9, -6.35, 19.99], [-5.9, -1.85, 20.32], [-3.93, -0.47, 21.73], [-7.87, -7.77, 22.06], [-7.87, -10.08, 22.15], [-5.9, -6.67, 22.43], [-5.9, -1.27, 22.52], [-7.87, -4.11, 22.53], [-5.9, -10.54, 23.19], [-5.88, -6.75, 24.67], [-3.9, -1.38, 25.27], [-5.88, -4.2, 25.3], [-5.92, -10.66, 25.47], [-7.84, -7.2, 25.7], [-3.95, -9.5, 25.95], [-7.84, -5.03, 26.15], [-5.87, -3.66, 27.46], [-5.92, -10.93, 27.79], [-5.74, -1.42, 27.92], [-3.96, -9.94, 28.26], [-3.93, -4.37, 28.26], [-5.79, -7.32, 28.37], [-7.69, -2.05, 28.85], [-7.87, -8.83, 7.5], [-1.97, -3.73, 7.72], [-3.94, -6.65, 8.13], [-3.94, -1.17, 8.18], [-9.84, -9.48, 8.31], [-1.97, -0.04, 8.46], [-9.84, -7.32, 8.83], [-7.87, -5.97, 10.23], [-3.94, -1.45, 10.38], [-3.94, -3.8, 10.53], [-1.97, -0.3, 10.87], [-9.84, -6.72, 11.02], [-3.93, -9.6, 11.0], [-1.97, -4.24, 11.6], [-1.97, -0.42, 13.07], [-7.87, -6.85, 13.73], [-9.84, -9.69, 13.74], [-1.97, -4.28, 13.83], [-3.93, -0.87, 14.11], [-7.87, -3.19, 14.2], [-3.93, -10.49, 14.53], [-9.84, -9.11, 15.94], [-1.97, -4.61, 16.27], [-9.84, -6.93, 16.36], [-7.87, -3.52, 16.63], [-7.87, -9.9, 16.73], [-1.97, -0.95, 16.74], [-3.93, -7.38, 17.4], [-7.87, -3.58, 18.86], [-9.84, -10.01, 19.52], [-3.93, -1.05, 19.54], [-3.93, -7.44, 19.63], [-1.97, -4.03, 19.9], [-9.84, -6.35, 19.99], [-1.97, -1.85, 20.32], [-7.87, -0.47, 21.73], [-3.93, -7.77, 22.06], [-3.93, -10.08, 22.15], [-9.84, -6.67, 22.43], [-1.97, -1.27, 22.52], [-3.93, -4.11, 22.53], [-9.84, -10.54, 23.19], [-9.81, -6.83, 24.66], [-7.86, -1.38, 25.31], [-1.91, -4.14, 25.36], [-9.84, -10.61, 25.43], [-3.9, -7.19, 25.71], [-7.86, -9.5, 25.9], [-3.89, -5.0, 26.08], [-1.89, -3.63, 27.57], [-9.83, -10.89, 27.71], [-1.93, -1.45, 28.2], [-7.93, -9.79, 28.28], [-7.8, -4.32, 28.33], [-9.79, -7.15, 28.41], [-3.89, -2.19, 28.75], [-7.99, -8.63, 42.97], [-5.36, -8.63, 42.22], [-6.66, -10.99, 41.4], [-5.39, -8.63, 39.5], [-6.69, -10.99, 38.66], [-7.98, -8.63, 37.81], [-6.71, -10.99, 35.92], [-7.99, -8.63, 35.05], [-5.37, -8.63, 34.15], [-8.0, -8.61, 32.31], [-5.42, -8.65, 31.22], [-6.73, -11.06, 30.89], [-4.06, -10.99, 42.97], [-9.29, -10.99, 42.22], [-6.66, -1.56, 41.4], [-9.33, -10.99, 39.5], [-6.69, -1.55, 38.66], [-4.05, -10.99, 37.81], [-6.71, -1.55, 35.92], [-4.05, -10.97, 35.05], [-9.3, -10.96, 34.18], [-4.11, -10.92, 32.33], [-9.4, -10.99, 31.31], [-6.87, -1.57, 30.91], [-7.99, -3.91, 42.97], [-5.36, -3.92, 42.22], [-6.66, -6.27, 41.4], [-5.39, -3.91, 39.5], [-6.69, -6.27, 38.66], [-7.98, -3.91, 37.81], [-6.71, -6.27, 35.92], [-8.0, -3.95, 35.09], [-5.36, -3.93, 34.3], [-8.01, -3.86, 32.41], [-5.44, -3.9, 31.53], [-6.69, -6.23, 30.91], [-4.06, -1.56, 42.97], [-1.42, -1.56, 42.22], [-2.72, -3.91, 41.4], [-1.46, -1.55, 39.5], [-2.76, -3.91, 38.66], [-4.05, -1.55, 37.81], [-2.78, -3.91, 35.92], [-4.1, -1.55, 35.09], [-1.44, -1.55, 34.4], [-4.24, -1.48, 32.38], [-1.56, -1.47, 31.71], [-2.79, -3.79, 31.19], [-4.06, -6.27, 42.97], [-9.29, -6.28, 42.22], [-10.59, -8.63, 41.4], [-9.33, -6.27, 39.5], [-10.62, -8.63, 38.66], [-4.05, -6.27, 37.81], [-10.65, -8.63, 35.92], [-4.06, -6.29, 35.06], [-9.3, -6.29, 34.17], [-4.11, -6.32, 32.34], [-9.35, -6.15, 31.35], [-10.57, -8.57, 30.88]], "largest_force_eV_per_A": 0.054}, "notes_on_the_results": {"warnings": ["Alone, the slab of Gd₃BiO₃ has states deep in its gap, as a face that isn't fully reconstructed does. Its bare levels, the dipole and the work may therefore be far from a real surface's, and so may the line-up where the crystals hardly bond.", "The Fermi level has reached r²SCAN's own valence band, whose carriers hold it back, so the barriers are less sure. The edges are read just behind the relaxed atoms.", "A negative barrier's size isn't reliable, since the edges were corrected after the charge had settled, and the k-mesh misses the band's extremum. It means that there is little or no barrier, and that the other is about the gap."]}, "run_times": ["structure search with the learned potential PET-MAD and D3 (172 atoms): 213 s on 16 vCPUs (AMD EPYC).", "r²SCAN+rVV10 potentials and edges of a bulk crystal in our DFT code (14 atoms): 13 s on 16 vCPUs (Intel Xeon).", "HSE06 band edges of a bulk crystal in our DFT code (14 atoms): 165 s on 16 vCPUs (Intel Xeon).", "r²SCAN+rVV10 relaxation of a slab in our DFT code, 2 runs (112 to 172 atoms): 611 to 3,490 s each on 16 vCPUs (AMD EPYC).", "r²SCAN+rVV10 single point of a slab in our DFT code (172 atoms): 836 s on 60 vCPUs (AMD EPYC).", "r²SCAN+rVV10 single point of a slab in our DFT code (112 atoms): 1,013 s on 16 vCPUs (AMD EPYC).", "r²SCAN+rVV10 relaxation of a slab in our DFT code (60 atoms): 44 s on 16 vCPUs (AMD EPYC).", "r²SCAN+rVV10 single point of a slab in our DFT code (60 atoms): 94 s on 16 vCPUs (AMD EPYC)."]}